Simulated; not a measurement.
{"formula": "Ca2TaIr3", "space_group": "P6_3/mmc", "property": "orbital make-up of the electronic states", "method": {"name": "r²SCAN, with Löwdin's projections of the states", "program": "our DFT code", "known_error": "In our tests on 61 crystals, our DFT code and VASP agreed within 0.05 eV on a centre and 1 point on a share nine times in ten, but another choice of orbitals often changes a share by 10 to 60% of itself, and typically moves a centre by 0.1 eV, or by 0.3 for an early metal's d and 0.7 for a metal's p."}, "notes": ["Our DFT code projects the states on free atoms' orbitals, made orthogonal by Löwdin's method, and our own script averages over energy, so counts and shares are approximate.", "A shell's centre is the mean energy of the middle 80% of its filled states, over all its element's atoms, and its marks are the means around their 10% and 90% points. Its count includes its share of the bonds, so a formally empty shell has one too.", "Energies are from the Fermi level, and states are counted down to −12 eV, or −17 for Ta 5d. A shell may have gaps between its marks, so its centre is a mean and needn't be a level. Weight in a distant band can pull a mark far out, and the centre too.", "Densities of states are of both spins, and are converged to about 5%, except beside narrow peaks and in dips. Those at the Fermi level are averaged over about 0.1 eV, so beside a steep edge they take in its tail.", "The rest of the states lies in shells that aren't named, such as most elements' outer s, or in no orbital, as between the atoms. Most metals' empty p shells aren't projected on, so their neighbours' counts and shares take in part of that weight.", "The empty d shell of Ca is projected on for the shares, and not for the counts.", "The d shell of Ca is wide enough to take in part of the neighbours' states, so its weight at the Fermi level can be too high.", "These states are calculated without spin–orbit coupling, which would split Ir 5d and Ta 5d."], "values": {"filled_shells": {"Ta 5d": {"electrons_per_atom": 4.0, "centre_eV": -2.88, "lower_mark_eV": -4.8, "upper_mark_eV": -0.4}, "Ir 5d": {"electrons_per_atom": 8.2, "centre_eV": -2.74, "lower_mark_eV": -4.5, "upper_mark_eV": -0.9}}, "states_at_the_fermi_level_per_eV_per_atom": 0.51, "mean_states_per_eV_per_atom_in_ranges_from_the_fermi_level": {"−1.5 to 0 eV": 0.82, "−0.3 to 0 eV": 0.67, "0 to 0.3 eV": 0.46, "0 to 1.5 eV": 0.53}, "shares_at_the_fermi_level_percent": {"Ir 5d": 39, "Ta 5d": 27, "Ca 3d": 14, "the rest": 21}, "states_at_the_fermi_level_per_eV_per_atom_of_its_element": {"Ca 3d": 0.21, "Ta 5d": 0.81, "Ir 5d": 0.39}}, "structure": {"cell": {"a": 5.657, "c": 8.043}, "sites": [["Ca", "4f", "1/3", "2/3", 0.0695], ["Ta", "2a", 0, 0, 0], ["Ir", "6h", 0.8268, 0.6536, 0.25]], "relaxed_in": "r²SCAN", "starting_structure": "a guess, made by putting other elements into another crystal's structure, and relaxing or resizing it with learned potentials"}, "ground_state": {"method": "r²SCAN", "program": "our DFT code", "energy_above_hull_meV_per_atom": 0, "magnetic_order": "none"}, "notes_on_the_results": {"notes": ["Within 1.5 eV of the Fermi level the density of states, per eV and atom and averaged over about 0.1 eV, is highest (0.99) at the lower end of that range. Within 1.5 eV of the Fermi level it is lowest (0.39) at +0.70 eV."]}, "run_times": {"this_property": ["Our DFT code, r²SCAN single point with density of states, 2 runs (12 atoms, 245 k-points, 1,568-point k-mesh for the density of states): 17 s each on 16 vCPUs (AMD EPYC).", "Of these, the runs added for the analysis of the shells (methods run: r²SCAN) used 4.5 vCPU-minutes.", "Of these, the runs added for the analysis of the Fermi level (methods run: r²SCAN) used 4.5 vCPU-minutes.", "A calculation may also rest on runs that weren't added for it."]}}